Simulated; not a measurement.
{"series": "Ordered monolayers: R–NH₂ → RNH₂*; bare Ag(111); 3.97 molecules per nm²", "what_changes": "the tail", "about": "These values are gathered from the members' own records, and the series may have further members that aren't given here. A pair of members is compared in the methods that have both. The methods disagree on it if two put it in opposite orders, each by more than any stated margin, and it's otherwise too close to tell if one is within that margin. Signs are counted likewise. A percentage is null where the mean size is within the margin. Agreement between methods doesn't show that they're right.", "quantities": [{"quantity": "the energy of the equation, per molecule, in eV", "methods_and_checks": ["Plane-wave PAW DFT in VASP 6.6.1, at 0 K with no vibrations. rev-vdW-DF2 relaxed the structures, and r²SCAN+rVV10, optB88-vdW and BEEF-vdW are single points on those. These calculations missed our marks against measured monolayers, as their changes of work function are off by 69 to 87%, mostly too negative, and their energies are unchecked. A second, harder search of 55 random layers found a packing over 0.1 eV lower for 3 of them, by up to 0.3 eV (16%). It moved their changes of work function, which depend strongly on the packing, by about 0.14 eV (12%) on average, and by up to 1.6 eV."], "members": [{"member": "R = butyl", "note": "Not every molecule has a bond to the face, going by distances.", "rev-vdW-DF2": -0.82, "r²SCAN+rVV10": -0.91, "optB88-vdW": -0.98, "BEEF-vdW": -0.53}, {"member": "R = octyl", "note": "Not every molecule has a bond to the face, going by distances.", "rev-vdW-DF2": -1.07, "r²SCAN+rVV10": -1.15, "optB88-vdW": -1.35, "BEEF-vdW": -0.74}, {"member": "R = dodecyl", "rev-vdW-DF2": -1.4, "r²SCAN+rVV10": -1.53, "optB88-vdW": -1.85, "BEEF-vdW": -0.88}, {"member": "R = octadecyl", "note": "Not every molecule has a bond to the face, going by distances.", "rev-vdW-DF2": -1.91, "r²SCAN+rVV10": -2.05, "optB88-vdW": -2.58, "BEEF-vdW": -1.24}], "agreement": {"margin": 0.1, "all methods": {"on_each_member's_sign": {"agree": 4, "disagree": 0}, "on_each_pair's_order": {"agree": 6, "disagree": 0}}, "r²SCAN+rVV10 against rev-vdW-DF2": {"on_each_member's_sign": {"agree": 4, "disagree": 0}, "on_each_pair's_order": {"agree": 6, "disagree": 0}, "mean_difference": -0.11, "mean_absolute_difference_as_percent_of_the_mean_size": 8.5, "mean_absolute_difference_in_changes_between_members_as_percent_of_their_mean_size": 6.1}, "optB88-vdW against rev-vdW-DF2": {"on_each_member's_sign": {"agree": 4, "disagree": 0}, "on_each_pair's_order": {"agree": 6, "disagree": 0}, "mean_difference": -0.39, "mean_absolute_difference_as_percent_of_the_mean_size": 30.0, "mean_absolute_difference_in_changes_between_members_as_percent_of_their_mean_size": 47.2}, "BEEF-vdW against rev-vdW-DF2": {"on_each_member's_sign": {"agree": 4, "disagree": 0}, "on_each_pair's_order": {"agree": 6, "disagree": 0}, "mean_difference": 0.452, "mean_absolute_difference_as_percent_of_the_mean_size": 34.8, "mean_absolute_difference_in_changes_between_members_as_percent_of_their_mean_size": 36.9}}}, {"quantity": "the change of work function, in eV", "methods_and_checks": ["Plane-wave PAW DFT in VASP 6.6.1, at 0 K with no vibrations. rev-vdW-DF2 relaxed the structures, and r²SCAN+rVV10, optB88-vdW and BEEF-vdW are single points on those. These calculations missed our marks against measured monolayers, as their changes of work function are off by 69 to 87%, mostly too negative, and their energies are unchecked. A second, harder search of 55 random layers found a packing over 0.1 eV lower for 3 of them, by up to 0.3 eV (16%). It moved their changes of work function, which depend strongly on the packing, by about 0.14 eV (12%) on average, and by up to 1.6 eV."], "members": [{"member": "R = butyl", "note": "Not every molecule has a bond to the face, going by distances.", "rev-vdW-DF2": -1.57, "r²SCAN+rVV10": -1.56, "optB88-vdW": -1.56, "BEEF-vdW": -1.47}, {"member": "R = octyl", "note": "Not every molecule has a bond to the face, going by distances.", "rev-vdW-DF2": -1.68, "r²SCAN+rVV10": -1.68, "optB88-vdW": -1.7, "BEEF-vdW": -1.58}, {"member": "R = dodecyl", "rev-vdW-DF2": -2.15, "r²SCAN+rVV10": -2.14, "optB88-vdW": -2.15, "BEEF-vdW": -2.06}, {"member": "R = octadecyl", "note": "Not every molecule has a bond to the face, going by distances.", "rev-vdW-DF2": -1.56, "r²SCAN+rVV10": -1.56, "optB88-vdW": -1.55, "BEEF-vdW": -1.48}], "agreement": {"margin": 0.3, "all methods": {"on_each_member's_sign": {"agree": 4, "disagree": 0}, "on_each_pair's_order": {"agree": 3, "disagree": 0, "too_close_to_tell": 3}}, "r²SCAN+rVV10 against rev-vdW-DF2": {"on_each_member's_sign": {"agree": 4, "disagree": 0}, "on_each_pair's_order": {"agree": 3, "disagree": 0, "too_close_to_tell": 3}, "mean_difference": 0.005, "mean_absolute_difference_as_percent_of_the_mean_size": 0.3, "mean_absolute_difference_in_changes_between_members_as_percent_of_their_mean_size": 2.1}, "optB88-vdW against rev-vdW-DF2": {"on_each_member's_sign": {"agree": 4, "disagree": 0}, "on_each_pair's_order": {"agree": 3, "disagree": 0, "too_close_to_tell": 3}, "mean_difference": 0.0, "mean_absolute_difference_as_percent_of_the_mean_size": 0.6, "mean_absolute_difference_in_changes_between_members_as_percent_of_their_mean_size": 5.3}, "BEEF-vdW against rev-vdW-DF2": {"on_each_member's_sign": {"agree": 4, "disagree": 0}, "on_each_pair's_order": {"agree": 3, "disagree": 0, "too_close_to_tell": 3}, "mean_difference": 0.0925, "mean_absolute_difference_as_percent_of_the_mean_size": 5.3, "mean_absolute_difference_in_changes_between_members_as_percent_of_their_mean_size": 3.7}}}]}